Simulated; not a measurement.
{"series": "Adsorption of SiMe3(NMe2) on amorphous Al₂O₃", "what_changes": "how the surface is ended", "about": "These values are gathered from the members' own records, and the series may have further members that aren't given here. A pair of members is compared in the methods that have both. The methods disagree on it if two put it in opposite orders, each by more than any stated margin, and it's otherwise too close to tell if one is within that margin. Signs are counted likewise. A percentage is null where the mean size is within the margin. Agreement between methods doesn't show that they're right.", "quantities": [{"quantity": "adsorption energy, in eV", "methods_and_checks": ["Plane-wave PAW DFT, with one adsorbate in a periodic slab's cell. A learned potential proposed the poses, r²SCAN+rVV10 relaxed the best, and the other functionals took its lowest structure, which they relaxed again on metals and left as it was elsewhere, so another form may be lower in them. Each value is for the lowest structure found in which the adsorbate stays whole, counted from the clean slab and the free adsorbate, and is negative for binding. A member that reacted in every start, or in effect in its lowest structure, is missing. Reactions weren't searched for and no barrier was calculated, so a member with no remark on a lower product may be only metastable too. Members can also differ in their cell, as each one's coverage shows, and unlike surfaces in their slab's thickness and in how fully they're ended."], "members": [{"member": "bare amorphous Al₂O₃", "note": "0.9 per nm²; N bonded to the surface's Al at 2.01 Å; the search also met a lower product of a reaction, at -2.56 eV in r²SCAN+rVV10; its class is unchecked against measurements. ", "r²SCAN+rVV10": -1.95, "rev-vdW-DF2": -1.76, "RPBE-D3": -1.76, "HSE06-D3": -1.98, "ωB97M-V": -1.99}, {"member": "amorphous Al₂O₃ with 7.2 F per nm²", "note": "0.9 per nm²; N bonded to the surface's Al at 2.02 Å, with 1 Al–O bond of the slab opened; counted from a metastable form of the clean slab; its class is unchecked against measurements", "r²SCAN+rVV10": -1.91, "rev-vdW-DF2": -1.76, "RPBE-D3": -1.83, "HSE06-D3": -1.92, "ωB97M-V": -2.0}, {"member": "amorphous Al₂O₃ with 7.2 OH per nm²", "note": "0.9 per nm²; N bonded to the surface's Al at 2.12 Å; counted from a metastable form of the clean slab; its class is unchecked against measurements", "r²SCAN+rVV10": -1.18, "rev-vdW-DF2": -1.04, "RPBE-D3": -1.13, "HSE06-D3": -1.15, "ωB97M-V": -1.3}], "agreement": {"margin": 0.05, "all methods": {"on_each_member's_sign": {"agree": 3, "disagree": 0}, "on_each_pair's_order": {"agree": 2, "disagree": 1}}, "rev-vdW-DF2 against r²SCAN+rVV10": {"on_each_member's_sign": {"agree": 3, "disagree": 0}, "on_each_pair's_order": {"agree": 2, "disagree": 0, "too_close_to_tell": 1}, "mean_difference": 0.16, "mean_absolute_difference_as_percent_of_the_mean_size": 9.5, "mean_absolute_difference_in_changes_between_members_as_percent_of_their_mean_size": 6.5}, "RPBE-D3 against r²SCAN+rVV10": {"on_each_member's_sign": {"agree": 3, "disagree": 0}, "on_each_pair's_order": {"agree": 2, "disagree": 0, "too_close_to_tell": 1}, "mean_difference": 0.107, "mean_absolute_difference_as_percent_of_the_mean_size": 6.3, "mean_absolute_difference_in_changes_between_members_as_percent_of_their_mean_size": 18.2}, "HSE06-D3 against r²SCAN+rVV10": {"on_each_member's_sign": {"agree": 3, "disagree": 0}, "on_each_pair's_order": {"agree": 2, "disagree": 0, "too_close_to_tell": 1}, "mean_difference": -0.00333, "mean_absolute_difference_as_percent_of_the_mean_size": 1.4, "mean_absolute_difference_in_changes_between_members_as_percent_of_their_mean_size": 7.8}, "ωB97M-V against r²SCAN+rVV10": {"on_each_member's_sign": {"agree": 3, "disagree": 0}, "on_each_pair's_order": {"agree": 2, "disagree": 0, "too_close_to_tell": 1}, "mean_difference": -0.0833, "mean_absolute_difference_as_percent_of_the_mean_size": 5.0, "mean_absolute_difference_in_changes_between_members_as_percent_of_their_mean_size": 10.4}}}]}